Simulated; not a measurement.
{"series": "Adsorption of compounds of Hf on amorphous Si₃N₄ with 4.3 NH₂ and 4.3 NH per nm², beyond DFT", "what_changes": "the ligands", "about": "These values are gathered from the members' own records, and the series may have further members that aren't given here. A pair of members is compared in the methods that have both. The methods disagree on it if two put it in opposite orders, each by more than any stated margin, and it's otherwise too close to tell if one is within that margin. Signs are counted likewise. A percentage is null where the mean size is within the margin. Agreement between methods doesn't show that they're right.", "quantities": [{"quantity": "adsorption energy, in eV", "methods_and_checks": ["Plane-wave PAW DFT, with one adsorbate in a periodic slab's cell. A learned potential proposed the poses, r²SCAN+rVV10 relaxed the best, and the other functionals took its lowest structure, which they relaxed again on metals and left as it was elsewhere, so another form may be lower in them. Each value is for the lowest structure found in which the adsorbate stays whole, counted from the clean slab and the free adsorbate, and is negative for binding. A member that reacted in every start, or in effect in its lowest structure, is missing. Reactions weren't searched for and no barrier was calculated, so a member with no remark on a lower product may be only metastable too. Members can also differ in their cell, as each one's coverage shows, and unlike surfaces in their slab's thickness and in how fully they're ended. The methods beyond DFT are single points on r²SCAN+rVV10's structures. The RPA takes the whole slab and PBEsol's orbitals, and rSE adds renormalised single excitations. A CCSD(T)-corrected value is RPA+rSE's on the slab, or failing that r²SCAN+rVV10's, plus CCSD(T)'s difference from it on a capped cluster."], "members": [{"member": "HfCl4", "note": "0.9 per nm²; Hf bonded to the surface's N at 2.32 Å, hydrogen-bonded; counted from a metastable form of the clean slab; in r²SCAN+rVV10 its class is unchecked against measurements; in CCSD(T) its class is unchecked against measurements", "CCSD(T)-corrected": -2.04, "RPA+rSE": -2.16, "RPA": -1.86, "r²SCAN+rVV10": -2.07, "rev-vdW-DF2": -1.84, "RPBE-D3": -1.83, "HSE06-D3": -2.35, "ωB97M-V": -2.29}, {"member": "Hf(NMe2)4", "note": "0.9 per nm²; Hf bonded to the surface's N at 2.33 Å, with 2 Si–N bonds of the slab opened; counted from a metastable form of the clean slab; in r²SCAN+rVV10 its class is unchecked against measurements; in CCSD(T) its class is unchecked against measurements", "CCSD(T)-corrected": -1.7, "RPA+rSE": -1.73, "RPA": -1.32, "r²SCAN+rVV10": -1.71, "rev-vdW-DF2": -1.43, "RPBE-D3": -1.7, "HSE06-D3": -1.73, "ωB97M-V": -1.74}], "agreement": {"margin": 0.05, "all methods": {"on_each_member's_sign": {"agree": 2, "disagree": 0}, "on_each_pair's_order": {"agree": 1, "disagree": 0}}, "RPA+rSE against CCSD(T)-corrected": {"on_each_member's_sign": {"agree": 2, "disagree": 0}, "on_each_pair's_order": {"agree": 1, "disagree": 0}, "mean_difference": -0.075, "mean_absolute_difference_as_percent_of_the_mean_size": 4.0, "mean_absolute_difference_in_changes_between_members_as_percent_of_their_mean_size": 26.5}, "RPA against CCSD(T)-corrected": {"on_each_member's_sign": {"agree": 2, "disagree": 0}, "on_each_pair's_order": {"agree": 1, "disagree": 0}, "mean_difference": 0.28, "mean_absolute_difference_as_percent_of_the_mean_size": 15.0, "mean_absolute_difference_in_changes_between_members_as_percent_of_their_mean_size": 58.8}, "r²SCAN+rVV10 against CCSD(T)-corrected": {"on_each_member's_sign": {"agree": 2, "disagree": 0}, "on_each_pair's_order": {"agree": 1, "disagree": 0}, "mean_difference": -0.02, "mean_absolute_difference_as_percent_of_the_mean_size": 1.1, "mean_absolute_difference_in_changes_between_members_as_percent_of_their_mean_size": 5.9}, "rev-vdW-DF2 against CCSD(T)-corrected": {"on_each_member's_sign": {"agree": 2, "disagree": 0}, "on_each_pair's_order": {"agree": 1, "disagree": 0}, "mean_difference": 0.235, "mean_absolute_difference_as_percent_of_the_mean_size": 12.6, "mean_absolute_difference_in_changes_between_members_as_percent_of_their_mean_size": 20.6}, "RPBE-D3 against CCSD(T)-corrected": {"on_each_member's_sign": {"agree": 2, "disagree": 0}, "on_each_pair's_order": {"agree": 1, "disagree": 0}, "mean_difference": 0.105, "mean_absolute_difference_as_percent_of_the_mean_size": 5.6, "mean_absolute_difference_in_changes_between_members_as_percent_of_their_mean_size": 61.8}, "HSE06-D3 against CCSD(T)-corrected": {"on_each_member's_sign": {"agree": 2, "disagree": 0}, "on_each_pair's_order": {"agree": 1, "disagree": 0}, "mean_difference": -0.17, "mean_absolute_difference_as_percent_of_the_mean_size": 9.1, "mean_absolute_difference_in_changes_between_members_as_percent_of_their_mean_size": 82.4}, "ωB97M-V against CCSD(T)-corrected": {"on_each_member's_sign": {"agree": 2, "disagree": 0}, "on_each_pair's_order": {"agree": 1, "disagree": 0}, "mean_difference": -0.145, "mean_absolute_difference_as_percent_of_the_mean_size": 7.8, "mean_absolute_difference_in_changes_between_members_as_percent_of_their_mean_size": 61.8}}}]}